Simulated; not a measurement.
{"material": "amorphous Si₅₉Y₄₁ oxynitride with 23% N", "family": "silicate, aluminate and oxynitride glasses", "design": {"Al": 0, "Mg": 0, "Sr": 0, "La": 0, "Y": 41, "Sc": 0, "Ta": 0, "Ti": 0, "nitrogen": 23}, "nominal_atomic_percent": {"Si": 22.61, "Y": 15.71, "O": 47.5, "N": 14.19}, "method": "One small cell of this glass, which a learned potential quenched from the melt. r²SCAN in the DFT code relaxed the atoms without spin, in a cell whose volume the potential had set, and HSE06 was run on the result. A gap lies between a cell's highest filled and lowest empty levels at Γ, so tail and defect states count. The formation energy is from the elements' crystals and O₂ and N₂ molecules, with no correction. The quench is many orders of magnitude faster than any real melt's, and the glass has no hydrogen or pores, so a deposited film may be denser or lighter. This composition may crystallise, unmix or lose nitrogen when it is really melted.", "check_against_measurements": "None of these values has been checked against measurements.", "atoms_in_the_cell": {"N": 11, "O": 37, "Si": 17, "Y": 13}, "shows_crystalline_order": false, "formation_energy_ev_per_atom": -2.853, "r2scan_gap_ev": 3.834, "hse06_gap_ev": 4.702, "relaxation": {"converged": true, "steps": 6, "energy_change_ev": -0.106, "largest_force_left_ev_per_angstrom": 0.045}, "structure_from_the_learned_potential": {"cubic_cell_side_angstrom": 10.106, "positions_angstrom": {"N": [[3.36, 6.888, 9.437], [5.043, 2.604, 0.256], [5.548, 8.132, 9.057], [4.804, 7.516, 1.837], [7.335, 1.413, 9.42], [2.451, 9.022, 2.605], [8.193, 0.508, 4.574], [4.022, 1.416, 2.799], [2.378, 2.529, 5.671], [3.864, 7.37, 4.442], [0.664, 6.114, 8.486]], "O": [[9.381, 4.467, 2.045], [7.538, 5.013, 4.387], [8.812, 1.293, 7.076], [2.045, 8.046, 7.21], [8.317, 9.5, 1.15], [9.148, 3.346, 8.855], [6.022, 3.16, 2.914], [9.815, 6.341, 5.23], [2.458, 5.708, 5.995], [7.096, 5.289, 1.141], [7.435, 7.616, 5.056], [9.227, 6.803, 0.482], [0.563, 9.644, 5.642], [3.959, 9.745, 0.476], [1.294, 8.52, 9.589], [1.755, 1.042, 1.22], [9.762, 8.959, 3.365], [4.858, 6.763, 6.824], [8.684, 1.949, 1.677], [1.726, 3.719, 3.307], [4.735, 4.824, 4.929], [4.536, 2.4, 7.225], [7.943, 5.977, 8.353], [10.019, 1.002, 9.408], [6.384, 0.778, 1.855], [3.892, 4.69, 2.043], [2.209, 3.399, 8.243], [2.719, 0.789, 7.924], [9.043, 8.283, 8.235], [9.963, 3.432, 5.159], [0.536, 1.424, 3.773], [6.517, 0.018, 6.848], [2.081, 6.448, 2.753], [5.276, 5.198, 8.796], [6.791, 2.413, 5.574], [8.334, 6.82, 2.871], [1.716, 4.518, 0.849]], "Si": [[2.897, 2.26, 7.255], [4.769, 6.709, 8.463], [3.975, 6.126, 5.547], [4.444, 8.14, 0.295], [1.2, 2.741, 4.523], [5.26, 2.09, 1.859], [8.787, 1.756, 8.643], [8.592, 5.779, 1.591], [7.718, 0.888, 0.889], [3.411, 7.66, 2.852], [7.504, 1.035, 6.035], [9.267, 6.772, 8.898], [8.373, 6.378, 4.526], [3.092, 0.332, 1.898], [1.865, 7.293, 8.663], [9.83, 0.115, 4.395], [2.307, 4.883, 2.322]], "Y": [[5.11, 0.803, 8.765], [0.778, 4.599, 6.869], [4.666, 2.638, 4.852], [8.209, 2.988, 3.721], [7.405, 8.977, 3.124], [0.41, 2.793, 0.775], [7.013, 4.078, 9.434], [0.796, 9.812, 7.802], [7.087, 7.995, 7.267], [1.505, 7.673, 5.034], [3.601, 4.214, 9.842], [5.686, 5.492, 2.95], [0.453, 9.274, 1.281]]}}, "structure_relaxed_by_dft": {"cubic_cell_side_angstrom": 10.106, "positions_angstrom": {"N": [[3.359, 6.905, 9.434], [5.034, 2.623, 0.265], [5.566, 8.134, 9.063], [4.795, 7.501, 1.829], [7.313, 1.407, 9.409], [2.446, 9.02, 2.619], [8.208, 0.534, 4.578], [4.025, 1.414, 2.818], [2.374, 2.503, 5.71], [3.905, 7.382, 4.444], [0.673, 6.118, 8.469]], "O": [[9.387, 4.475, 2.069], [7.539, 5.014, 4.371], [8.826, 1.262, 7.092], [2.042, 8.069, 7.209], [8.284, 9.499, 1.12], [9.133, 3.306, 8.87], [6.026, 3.153, 2.929], [9.823, 6.346, 5.187], [2.484, 5.725, 6.022], [7.109, 5.238, 1.116], [7.441, 7.614, 5.035], [9.209, 6.762, 0.436], [0.576, 9.642, 5.612], [3.967, 9.748, 0.493], [1.29, 8.53, 9.578], [1.772, 1.062, 1.22], [9.74, 9.006, 3.317], [4.888, 6.746, 6.833], [8.679, 1.945, 1.659], [1.787, 3.745, 3.39], [4.73, 4.826, 4.919], [4.525, 2.416, 7.263], [7.958, 5.934, 8.302], [10.009, 0.964, 9.425], [6.371, 0.783, 1.844], [3.896, 4.678, 2.034], [2.177, 3.38, 8.275], [2.737, 0.796, 7.989], [9.035, 8.258, 8.197], [9.965, 3.429, 5.17], [0.547, 1.44, 3.764], [6.51, 0.027, 6.832], [2.116, 6.438, 2.783], [5.257, 5.207, 8.821], [6.8, 2.424, 5.606], [8.298, 6.826, 2.833], [1.706, 4.498, 0.902]], "Si": [[2.889, 2.254, 7.293], [4.771, 6.719, 8.466], [3.995, 6.134, 5.546], [4.447, 8.143, 0.293], [1.206, 2.742, 4.549], [5.252, 2.097, 1.873], [8.78, 1.717, 8.66], [8.589, 5.771, 1.567], [7.698, 0.889, 0.878], [3.421, 7.659, 2.859], [7.511, 1.044, 6.043], [9.263, 6.748, 8.861], [8.375, 6.38, 4.491], [3.084, 0.333, 1.924], [1.864, 7.303, 8.662], [9.844, 0.127, 4.375], [2.32, 4.875, 2.354]], "Y": [[5.066, 0.791, 8.783], [0.795, 4.603, 6.872], [4.657, 2.652, 4.88], [8.215, 2.999, 3.723], [7.4, 9.006, 3.113], [0.395, 2.807, 0.727], [6.971, 4.038, 9.393], [0.81, 9.82, 7.782], [7.089, 8.011, 7.253], [1.516, 7.674, 5.029], [3.575, 4.228, 9.859], [5.682, 5.494, 2.93], [0.444, 9.327, 1.237]]}}, "run_times": ["a learned potential's quench at 7 K/ps in LAMMPS, 4 melts to a run, 4 runs (399 to 402 atoms): 3,577 to 4,569 s each on 4 vCPUs (AMD EPYC).", "a learned potential's quench of 6 small cells in LAMMPS (81 atoms): 302 s on 4 vCPUs (AMD EPYC).", "r²SCAN relaxation, 6 runs (78 to 81 atoms): 28 to 130 s each on 16 vCPUs (AMD EPYC, Intel Xeon).", "r²SCAN single point, 6 runs (78 to 81 atoms): 7 to 13 s each on 16 vCPUs (AMD EPYC, Intel Xeon).", "HSE06 single point, 6 runs (78 to 81 atoms): 14 to 35 s each on 16 vCPUs (AMD EPYC, Intel Xeon)."]}